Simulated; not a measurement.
{"formula": "YMg5Pd", "space_group": "Cmcm", "property": "orbital make-up of the electronic states", "method": {"name": "r²SCAN, with Löwdin's projections of the states", "program": "our DFT code", "known_error": "In our tests on 61 crystals, our DFT code and VASP agreed within 0.05 eV on a centre and 1 point on a share nine times in ten, but another choice of orbitals often changes a share by 10 to 60% of itself, and typically moves a centre by 0.1 eV, or by 0.3 for an early metal's d and 0.7 for a metal's p."}, "notes": ["Our DFT code projects the states on free atoms' orbitals, made orthogonal by Löwdin's method, and our own script averages over energy, so counts and shares are approximate.", "A shell's centre is the mean energy of the middle 80% of its filled states, over all its element's atoms, and its marks are the means around their 10% and 90% points. Its count includes its share of the bonds, so a formally empty shell has one too.", "Energies are from the Fermi level, and states are counted down to −12 eV, or −17 for Y 4d. A shell may have gaps between its marks, so its centre is a mean and needn't be a level. Weight in a distant band can pull a mark far out, and the centre too.", "Densities of states are of both spins, and are converged to about 5%, except beside narrow peaks and in dips. Those at the Fermi level are averaged over about 0.1 eV, so beside a steep edge they take in its tail.", "The d shell of Y is wide enough to take in part of the neighbours' states, so its weight in the filled states and at the Fermi level can be too high."], "caution": "Some of these results are doubtful; see the notes after them.", "structure": {"cell": {"a": 4.49, "b": 10.053, "c": 13.694}, "sites": [["Y", "4c", 0, 0.1142, 0.25], ["Mg", "4a", 0, 0, 0], ["Mg", "8f", 0, 0.2935, 0.5747], ["Mg", "8f", 0, 0.4068, 0.14], ["Pd", "4c", 0, 0.8283, 0.25]], "relaxed_in": "r²SCAN", "starting_structure": "a guess, made by putting other elements into another crystal's structure, and relaxing or resizing it with learned potentials"}, "values": {"filled_shells": {"Y 4d": {"electrons_per_atom": 2.6, "centre_eV": -1.76, "lower_mark_eV": -4.0, "upper_mark_eV": -0.3}, "Pd 4d": {"electrons_per_atom": 9.5, "centre_eV": -3.47, "lower_mark_eV": -3.9, "upper_mark_eV": -2.6}}, "states_at_the_fermi_level_per_eV_per_atom": 0.38, "mean_states_per_eV_per_atom_in_ranges_from_the_fermi_level": {"−1.5 to 0 eV": 0.45, "−0.3 to 0 eV": 0.39, "0 to 0.3 eV": 0.46, "0 to 1.5 eV": 0.53}, "shares_at_the_fermi_level_percent": {"Y 4d": 36, "Pd 4d": 4, "the rest": 61}, "states_at_the_fermi_level_per_eV_per_atom_of_its_element": {"Y 4d": 0.94, "Pd 4d": 0.095}}, "ground_state": {"method": "r²SCAN", "program": "our DFT code", "energy_above_hull_meV_per_atom": 0, "magnetic_order": "none"}, "notes_on_the_results": {"notes": ["Within 1.5 eV of the Fermi level the density of states, per eV and atom and averaged over about 0.1 eV, is highest (0.73) at +1.40 eV. Within 1.5 eV of the Fermi level it is lowest (0.38) at −0.10 eV.", "The rest of the states lies in shells that aren't named, such as most elements' outer s, or in no orbital, as between the atoms. At the Fermi level it is so large that the named shells are a poor description. Most metals' empty p shells aren't projected on, so their neighbours' counts and shares take in part of that weight."]}, "run_times": {"this_property": ["Our DFT code, r²SCAN single point with density of states (14 atoms, 243 k-points, 1,280-point k-mesh for the density of states): 43 s on 16 vCPUs (AMD EPYC)."]}}